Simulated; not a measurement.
{"material": "F-43m GaP(110) on R-3m CsICl₂(01-12)", "family": "junctions of semiconductors and insulators", "design": {"substrate": "CsICl2", "film": "GaP", "fit": 1}, "method": "One abrupt interface between two stoichiometric slabs in vacuum, at 0 K, with the film strained to the substrate. Indices are on the axes of each space group's standard setting. Each crystal was relaxed beforehand in r²SCAN+rVV10 in VASP. The learned potential PET-MAD ranked its faces and endings, and with D3 chose the arrangement, and but for magnetic metals and some other magnets set the film's thinning and inner displacements and each slab's far face, which DFT holds as they are. r²SCAN+rVV10 in our DFT code (PAW, 480 eV, dipole correction) relaxed up to 6 Å on each side of the interface, and the same atoms of each slab alone, for up to three pairs of endings. The values are those of the pair with the highest work of separation less the cost of its two cuts, which is the potential's less what the bare slabs gain in DFT. Band edges are those of the unstrained bulk crystals in HSE06, plus any spin–orbit shift from r²SCAN in VASP, lined up by the atoms' potentials in each slab's middle, and followed to the interface along any field there.", "check_against_measurements": {"summary": "The valence offsets were compared with published measurements on 103 pairs, whatever face was measured, and the conduction offsets on 40, many of them derived from measured gaps. They were 0.91 and 0.93 eV off (root mean square). Half of the valence offsets were within 0.38 eV, but 19 missed by over 1 eV, and the worst by 3.9 eV. Sorted afterwards, those with a face that is said to be made neutral by a partly filled plane, or with a warning of a field, did no better than predicting no change, and those with a gap of over 6 eV were about 1.2 eV off. The work and the dipole are unchecked. About a fifth of the library was added after this comparison: most of its magnets, ordered alloys and semimetals, every crystal of over 24 atoms, and those with Pr, Nd or a noble gas.", "properties": {"valence offset": {"bar": "missed, with a mean error in a change of 0.92 eV, against a bar of 0.35 and 1.76 for predicting no change", "least_change_taken_as_resolved": "0.95 eV"}, "conduction offset": {"bar": "missed, with a mean error in a change of 0.70 eV, against a bar of 0.35 and 1.42 for predicting no change", "least_change_taken_as_resolved": "0.95 eV"}}}, "known_limit": "Our DFT code often warns that a k-mesh, which is shifted off Γ, lacks the crystal's symmetry. For 107 bulk crystals with that warning, the HSE06 gaps were within 0.1 eV of VASP's. Its effect on the slabs is untested.", "warnings": ["Nothing tests how far the two crystals would react in time, or whether this interface could be grown. Other faces, endings or oxygen contents can give very different values."], "caution": "Some of these results are doubtful; see the notes after them.", "substrate": {"formula": "CsICl2", "space_group": "R-3m", "lattice_lengths_A": [6.236, 6.236, 12.248], "face": "(01-12)", "cells_in_the_ending": 1, "outer_planes_before_relaxing": "Cl, CsI at 1.7 Å", "on_the_relaxed_bare_face": "each element's outermost atom lies at a depth of 0.0 Å for Cl, 1.6 Å for I and 1.8 Å for Cs", "hse06_gap_eV": 3.21, "r2scan_rvv10_gap_without_spin_orbit_coupling_eV": 2.47, "spin_orbit_coupling_included": true, "bare_ionisation_energy_eV": 6.86, "bare_electron_affinity_eV": 3.65}, "film": {"formula": "GaP", "space_group": "F-43m", "lattice_lengths_A": [5.434, 5.434, 5.434], "face": "(110)", "cells_in_the_ending": 1, "outer_planes_before_relaxing": "GaP, GaP at 1.9 Å", "on_the_relaxed_bare_face": "each element's outermost atom lies at a depth of 0.0 Å for P and 0.6 Å for Ga", "note": "The lattice lengths are the unstrained crystal's, and the bare levels the strained film's.", "hse06_gap_eV": 2.21, "r2scan_rvv10_gap_without_spin_orbit_coupling_eV": 1.79, "spin_orbit_coupling_included": true, "bare_ionisation_energy_eV": 5.7, "bare_electron_affinity_eV": 3.49}, "fit": "5 cells of GaP(110) on 3 of CsICl₂(01-12), with [001] along [01-1-1], in 101.8 Å² and 160 atoms; the film is strained by +0.2% and −2.6% in the plane and +0.5% along its normal", "values": {"valence_offset_eV": 0.77, "conduction_offset_eV": -0.22, "work_of_separation_J_per_m2": 0.61, "shortest_distance_across_A": 2.19, "interface_dipole_eV": -0.38, "alignment": "straddling (type I), with the lower conduction edge in GaP and the higher valence edge in GaP"}, "standard_errors": {}, "definitions": {"valence_offset_eV": "The film's valence edge less the substrate's.", "conduction_offset_eV": "The film's conduction edge less the substrate's.", "work_of_separation_J_per_m2": "The energy to part the interface into two relaxed slabs, with the film still strained.", "shortest_distance_across_A": "The shortest distance between an atom of the substrate and one of the film.", "interface_dipole_eV": "How far joining raises the film's levels against the substrate's, from where a common vacuum level puts them."}, "search": ["the learned potential PET-MAD, with D3's dispersion, relaxed 32 placings, and has a work of separation of 0.60 J/m² for this one", "CsICl₂ ends, before relaxing and in one cell of its face, in Cl, CsI at 1.7 Å", "GaP ends, before relaxing and in one cell of its face, in GaP, GaP at 1.9 Å"], "other_endings": [], "bonding": "shortest distance across 2.19 Å (Ga–Cl, the film's atom first); contacts within 1.17 times their covalent radii and 0.7 Å of both atoms' shortest: Ga–Cl 2.9 per nm² at 2.19–2.43 Å, P–I 2.0 per nm² at 2.47 Å", "structure": {"cell_A": [[5.444, 0.0, 0.0], [0.0, 18.709, 0.0], [0.0, 0.0, 53.76]], "symbols": "Cl Cs I Cl Cl Cs I Cl Cl Cs I Cl Cl Cs I Cl Cl Cs I Cl Cl Cs I Cl Cl Cs I Cl Cl Cs I Cl Cl Cs I Cl Cl Cs I Cl Cl Cs I Cl Cl Cs I Cl Cl Cs I Cl Cl Cs I Cl Cl Cs I Cl Ga P Ga P Ga P Ga P Ga P Ga P Ga P Ga P Ga P Ga P Ga P Ga P Ga P Ga P Ga P Ga P Ga P Ga P Ga P Ga P Ga P Ga P Ga P Ga P Ga P Ga P Ga P Ga P Ga P Ga P Ga P Ga P Ga P Ga P Ga P Ga P Ga P Ga P Ga P Ga P Ga P Ga P Ga P Ga P Ga P Ga P Ga P Ga P Ga P Ga P", "substrate_atoms": 60, "positions_from_the_learned_potential_A": [[1.22, 3.11, 7.13], [2.05, 0.01, 8.97], [4.77, 3.12, 8.8], [2.85, 3.12, 10.55], [4.81, 0.01, 11.26], [0.17, 3.12, 12.96], [2.89, 0.0, 12.96], [0.98, 0.0, 14.65], [2.93, 3.12, 15.33], [3.74, 0.0, 17.01], [1.02, 3.12, 17.01], [4.55, 3.12, 18.7], [1.06, 0.0, 19.38], [1.87, 3.12, 21.06], [4.59, 0.0, 21.06], [2.7, 0.12, 22.77], [4.68, 3.12, 23.52], [0.22, 0.03, 24.88], [2.95, 3.11, 25.31], [0.9, 3.09, 27.06], [1.22, 9.35, 7.13], [2.05, 6.24, 8.97], [4.77, 9.36, 8.8], [2.85, 9.36, 10.55], [4.81, 6.24, 11.26], [0.17, 9.35, 12.96], [2.89, 6.24, 12.96], [0.98, 6.24, 14.65], [2.93, 9.35, 15.33], [3.74, 6.24, 17.01], [1.02, 9.35, 17.01], [4.55, 9.35, 18.7], [1.06, 6.24, 19.38], [1.87, 9.35, 21.06], [4.59, 6.24, 21.06], [2.71, 6.13, 22.78], [4.52, 9.17, 23.7], [0.22, 6.2, 24.86], [3.64, 8.59, 26.64], [1.11, 10.65, 27.41], [1.22, 15.59, 7.13], [2.05, 12.48, 8.97], [4.77, 15.59, 8.8], [2.85, 15.59, 10.55], [4.81, 12.48, 11.26], [0.17, 15.59, 12.96], [2.89, 12.47, 12.96], [0.98, 12.47, 14.65], [2.93, 15.59, 15.33], [3.74, 12.47, 17.01], [1.02, 15.59, 17.01], [4.55, 15.59, 18.7], [1.06, 12.47, 19.38], [1.87, 15.59, 21.06], [4.59, 12.47, 21.06], [2.57, 12.48, 22.66], [4.48, 15.78, 23.71], [5.03, 12.46, 24.92], [3.67, 16.29, 26.61], [1.13, 14.26, 27.42], [2.28, 4.96, 46.0], [1.12, 3.09, 46.63], [5.39, 3.1, 44.56], [4.0, 4.97, 44.46], [2.65, 4.97, 42.53], [1.26, 3.1, 42.57], [5.39, 3.1, 40.62], [4.0, 4.97, 40.62], [2.66, 4.97, 38.69], [1.28, 3.1, 38.69], [5.39, 3.1, 36.76], [4.0, 4.97, 36.76], [2.66, 4.97, 34.83], [1.28, 3.1, 34.83], [5.41, 3.1, 32.89], [4.0, 4.95, 32.89], [2.72, 4.93, 30.9], [1.28, 3.1, 30.94], [5.19, 3.1, 29.16], [3.84, 4.96, 28.81], [2.28, 8.71, 46.0], [1.12, 6.83, 46.63], [5.39, 6.84, 44.56], [4.0, 8.71, 44.46], [2.65, 8.71, 42.53], [1.26, 6.84, 42.57], [5.39, 6.84, 40.62], [4.0, 8.71, 40.62], [2.66, 8.71, 38.69], [1.28, 6.84, 38.69], [5.39, 6.84, 36.76], [4.0, 8.71, 36.76], [2.66, 8.71, 34.83], [1.28, 6.84, 34.83], [5.36, 6.83, 32.94], [3.98, 8.71, 32.86], [2.55, 8.75, 30.94], [1.32, 6.79, 31.04], [5.09, 6.7, 29.5], [4.07, 8.72, 29.1], [2.28, 12.45, 46.0], [1.12, 10.58, 46.63], [5.39, 10.58, 44.56], [4.0, 12.45, 44.46], [2.65, 12.45, 42.53], [1.26, 10.58, 42.57], [5.39, 10.58, 40.62], [4.0, 12.45, 40.62], [2.66, 12.45, 38.69], [1.28, 10.58, 38.69], [5.39, 10.58, 36.76], [4.0, 12.45, 36.76], [2.66, 12.45, 34.83], [1.28, 10.58, 34.83], [5.37, 10.59, 32.93], [3.99, 12.45, 32.92], [2.71, 12.46, 30.94], [1.25, 10.63, 31.03], [5.28, 10.77, 29.18], [3.77, 12.46, 28.9], [2.28, 16.19, 46.0], [1.12, 14.32, 46.63], [5.39, 14.32, 44.56], [4.0, 16.19, 44.46], [2.65, 16.19, 42.53], [1.26, 14.32, 42.57], [5.39, 14.32, 40.62], [4.0, 16.2, 40.62], [2.66, 16.19, 38.69], [1.28, 14.32, 38.69], [5.39, 14.32, 36.76], [4.0, 16.2, 36.76], [2.66, 16.19, 34.83], [1.28, 14.32, 34.83], [5.36, 14.32, 32.93], [3.98, 16.2, 32.86], [2.55, 16.16, 30.93], [1.25, 14.27, 31.03], [5.28, 14.14, 29.18], [4.06, 16.18, 29.08], [2.28, 1.22, 46.0], [1.12, 18.06, 46.63], [5.39, 18.06, 44.56], [4.0, 1.23, 44.46], [2.65, 1.23, 42.53], [1.26, 18.07, 42.57], [5.39, 18.07, 40.62], [4.0, 1.23, 40.62], [2.66, 1.23, 38.69], [1.28, 18.07, 38.69], [5.39, 18.07, 36.76], [4.0, 1.23, 36.76], [2.66, 1.23, 34.83], [1.28, 18.07, 34.83], [5.36, 18.08, 32.94], [3.99, 1.25, 32.89], [2.72, 1.27, 30.9], [1.32, 18.11, 31.04], [5.08, 18.2, 29.49], [3.84, 1.23, 28.81]], "relaxed_positions_A": [[1.22, 3.11, 7.13], [2.05, 0.01, 8.97], [4.77, 3.12, 8.8], [2.85, 3.12, 10.55], [4.81, 0.01, 11.26], [0.17, 3.12, 12.96], [2.89, 0.0, 12.96], [0.98, 0.0, 14.65], [2.93, 3.12, 15.33], [3.74, 0.0, 17.01], [1.02, 3.12, 17.01], [4.55, 3.12, 18.7], [1.06, 0.0, 19.38], [1.87, 3.12, 21.06], [4.59, 0.0, 21.06], [2.71, 0.13, 22.78], [4.67, 3.12, 23.55], [0.24, 0.01, 24.86], [2.94, 3.11, 25.31], [0.88, 3.1, 27.03], [1.22, 9.35, 7.13], [2.05, 6.24, 8.97], [4.77, 9.36, 8.8], [2.85, 9.36, 10.55], [4.81, 6.24, 11.26], [0.17, 9.35, 12.96], [2.89, 6.24, 12.96], [0.98, 6.24, 14.65], [2.93, 9.35, 15.33], [3.74, 6.24, 17.01], [1.02, 9.35, 17.01], [4.55, 9.35, 18.7], [1.06, 6.24, 19.38], [1.87, 9.35, 21.06], [4.59, 6.24, 21.06], [2.72, 6.11, 22.78], [4.59, 9.16, 23.65], [0.24, 6.22, 24.86], [3.58, 8.53, 26.69], [1.09, 10.66, 27.36], [1.22, 15.59, 7.13], [2.05, 12.48, 8.97], [4.77, 15.59, 8.8], [2.85, 15.59, 10.55], [4.81, 12.48, 11.26], [0.17, 15.59, 12.96], [2.89, 12.47, 12.96], [0.98, 12.47, 14.65], [2.93, 15.59, 15.33], [3.74, 12.47, 17.01], [1.02, 15.59, 17.01], [4.55, 15.59, 18.7], [1.06, 12.47, 19.38], [1.87, 15.59, 21.06], [4.59, 12.47, 21.06], [2.55, 12.47, 22.64], [4.57, 15.79, 23.66], [5.02, 12.46, 24.88], [3.6, 16.37, 26.67], [1.1, 14.26, 27.37], [2.27, 4.96, 46.0], [1.11, 3.09, 46.62], [5.38, 3.1, 44.56], [3.99, 4.97, 44.46], [2.64, 4.97, 42.52], [1.25, 3.1, 42.57], [5.38, 3.1, 40.62], [3.99, 4.97, 40.62], [2.66, 4.97, 38.69], [1.27, 3.1, 38.69], [5.38, 3.1, 36.76], [3.99, 4.97, 36.76], [2.66, 4.97, 34.83], [1.27, 3.1, 34.83], [5.41, 3.1, 32.89], [3.99, 4.95, 32.88], [2.73, 4.93, 30.88], [1.28, 3.1, 30.93], [5.17, 3.1, 29.17], [3.83, 4.96, 28.78], [2.27, 8.7, 46.0], [1.11, 6.83, 46.62], [5.38, 6.84, 44.56], [3.99, 8.71, 44.46], [2.64, 8.71, 42.52], [1.25, 6.84, 42.57], [5.38, 6.84, 40.62], [3.99, 8.71, 40.62], [2.66, 8.71, 38.69], [1.27, 6.84, 38.69], [5.38, 6.84, 36.76], [3.99, 8.71, 36.76], [2.66, 8.71, 34.83], [1.27, 6.84, 34.83], [5.35, 6.83, 32.93], [3.97, 8.71, 32.86], [2.56, 8.76, 30.93], [1.32, 6.79, 31.03], [5.09, 6.69, 29.49], [4.08, 8.72, 29.1], [2.27, 12.45, 46.0], [1.11, 10.58, 46.62], [5.38, 10.58, 44.56], [3.99, 12.45, 44.46], [2.64, 12.45, 42.52], [1.25, 10.58, 42.57], [5.38, 10.58, 40.62], [3.99, 12.45, 40.62], [2.66, 12.45, 38.69], [1.27, 10.58, 38.69], [5.38, 10.58, 36.76], [3.99, 12.45, 36.76], [2.66, 12.45, 34.83], [1.27, 10.58, 34.83], [5.36, 10.59, 32.92], [3.97, 12.45, 32.91], [2.71, 12.45, 30.91], [1.24, 10.63, 31.01], [5.27, 10.78, 29.15], [3.74, 12.45, 28.84], [2.27, 16.19, 46.0], [1.11, 14.32, 46.62], [5.38, 14.32, 44.56], [3.99, 16.19, 44.46], [2.64, 16.19, 42.52], [1.25, 14.32, 42.57], [5.38, 14.32, 40.62], [3.99, 16.19, 40.62], [2.66, 16.19, 38.69], [1.27, 14.32, 38.69], [5.38, 14.32, 36.76], [3.99, 16.19, 36.76], [2.66, 16.19, 34.83], [1.27, 14.32, 34.83], [5.36, 14.31, 32.92], [3.97, 16.19, 32.86], [2.55, 16.15, 30.93], [1.24, 14.27, 31.01], [5.27, 14.13, 29.15], [4.07, 16.19, 29.1], [2.27, 1.22, 46.0], [1.11, 18.06, 46.62], [5.38, 18.06, 44.56], [3.99, 1.22, 44.46], [2.64, 1.23, 42.52], [1.25, 18.06, 42.57], [5.38, 18.07, 40.62], [3.99, 1.23, 40.62], [2.66, 1.23, 38.69], [1.27, 18.07, 38.69], [5.38, 18.07, 36.76], [3.99, 1.23, 36.76], [2.66, 1.23, 34.83], [1.27, 18.07, 34.83], [5.35, 18.07, 32.93], [3.99, 1.25, 32.88], [2.72, 1.27, 30.88], [1.32, 18.11, 31.03], [5.08, 18.22, 29.49], [3.83, 1.24, 28.78]], "largest_force_eV_per_A": 0.079}, "notes_on_the_results": {"warnings": ["The joined cell has rearranged, moving an atom of I in CsICl₂ by 2.0 Å, and another search could end elsewhere.", "The crystals have begun to react or mix, and the values include that. These atoms have lost at least half of their shortest bonds to their own crystal, and are bonded to the other: 2 I of CsICl₂ (from Cl to P) and 2 Cl of CsICl₂ (from I to Ga)."]}, "run_times": ["structure search with the learned potential PET-MAD and D3 (160 atoms): 336 s on 16 vCPUs (AMD EPYC).", "r²SCAN+rVV10 potentials and edges of a bulk crystal in our DFT code, 2 runs (2 to 4 atoms): 3 to 6 s each on 16 vCPUs (AMD EPYC, Intel Xeon).", "HSE06 band edges of a bulk crystal in our DFT code, 2 runs (2 to 4 atoms): 6 to 8 s each on 16 vCPUs (AMD EPYC, Intel Xeon).", "r²SCAN+rVV10 relaxation of a slab in our DFT code, 3 runs (60 to 160 atoms): 73 to 673 s each on 16 vCPUs (AMD EPYC, Intel Xeon).", "r²SCAN+rVV10 single point of a slab in our DFT code, 3 runs (60 to 160 atoms): 57 to 316 s each on 16 vCPUs (AMD EPYC, Intel Xeon)."]}